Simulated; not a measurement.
{"material": "perovskite CaTiO₃ with 2 Hf for Ti in 8 formula units, with its cations in a quasi-random order, stress-free", "wanted": "its energy against competing phases", "series": ["perovskite ATiO₃ with 2 Hf for Ti in 8 formula units, with its cations in a quasi-random order, stress-free: A changes", "perovskite CaTiO₃ with 2 M for Ti in 8 formula units, with its cations in a quasi-random order, stress-free: M changes", "perovskite CaTiO₃ with n times 1 Hf for Ti, with its cations in a quasi-random order, stress-free: the share changes"], "method": "Plane-wave PAW DFT in VASP 6.6.1 (a patched build, r10), at 0 K and without spin, in a neutral periodic cell, Ca₈Ti₆Hf₂O₂₄. It has a cutoff of 600 eV, mostly the GW potentials, a correction for Pulay stress, and 8 k-points, moved a quarter of a step off Γ. Its cations' order is the one in that cell whose pair correlations are nearest to a random alloy's. The learned potential PET-MAD searched for distortions from 34 shaken starts, and PBEsol relaxed its lowest 3 minima and went on from the lowest. As the cell repeats, its added Hf atoms form endless rows of sites under 4 Å apart. Each functional relaxed the atoms and the lattice itself, and went on downhill wherever a vibration at Γ was unstable, alone or with a strain, whose stiffness was taken from the learned potential. So only distortions with this cell's period were tried. PBEsol then relaxed the cell again from forms in which some or all of its oppositely polarised chains of octahedra were made parallel. None ended in another form of this phase that was clearly lower. Each other phase has its own search and relaxations, in a cell and on a k-mesh of its own. HSE06's energies are for the r²SCAN+rVV10 structures, as PBEsol's on a fine k-mesh plus the hybrid's change from it on a coarse one.", "definitions": "A formula unit is that of the undoped host, CaTiO₃, with its share of any added or missing atoms. Energies have no zero-point or thermal part, and no surfaces. A cell's framework is the bonds of the cations on Ti's sites, up to 1.3 times each one's mean length. The cell counts as its phase while it keeps most of the ideal framework's bonds, gains few others, and keeps roughly its shape, so it may be tilted, distorted, or rebuilt around a dopant. Coordinations are Hoppe's effective ones. Other compounds of these elements, which weren't tried, may lie lower.", "known_errors": ["These energies have no check against measurements for such oxides.", "In four cases, finer k-meshes moved these energies by up to 1.5 meV per formula unit (6% of that difference), and HSE06's by up to 4 meV (1% of that one).", "A doped cell is one arrangement, and not an average over them. So the arrangement, and the cell's shape, can decide the sign of a change, and of a trend with the share.", "The learned potential slightly favours polar forms. Of the first 135 cells that were searched again from another seed, two ended lower, by 1 and 4 meV per formula unit. "], "a_formula_unit_could_split_into": {"perovskite CaTiO₃": 0.75, "perovskite CaHfO₃": 0.25}, "its energy over the compounds into which it could split, in meV per formula unit": {"r²SCAN+rVV10": 57.2, "PBEsol": 54.7, "LDA": 60.3, "HSE06": 54.2, "methods_agree_on_the_sign": "yes"}, "each_phase_in_r²SCAN+rVV10": {"perovskite": {"space_group": "P2_1", "a_b_c_A": [3.856, 3.85, 3.862], "volume_per_formula_unit_A3": 57.33, "mean_bond_A_and_coordination": {"Ca": [2.455, 7.3], "Hf": [2.055, 6.0], "Ti": [1.956, 5.8]}, "framework's_bonds": {"ideal": 48, "lost": 0, "new": 0}, "largest_shift_from_an_ideal_site_A": 0.64, "HSE06_gap_eV": 4.1}, "perovskite CaTiO₃": {"space_group": "Pnma", "a_b_c_A": [3.813, 3.813, 3.802], "volume_per_formula_unit_A3": 55.25, "mean_bond_A_and_coordination": {"Ca": [2.462, 7.7], "Ti": [1.953, 6.0]}, "framework's_bonds": {"ideal": 24, "lost": 0, "new": 0}, "largest_shift_from_an_ideal_site_A": 0.44, "HSE06_gap_eV": 3.97}, "perovskite CaHfO₃": {"space_group": "Pnma", "a_b_c_A": [3.98, 3.98, 3.971], "volume_per_formula_unit_A3": 62.87, "mean_bond_A_and_coordination": {"Ca": [2.443, 6.4], "Hf": [2.079, 6.0]}, "framework's_bonds": {"ideal": 24, "lost": 0, "new": 0}, "largest_shift_from_an_ideal_site_A": 0.62, "HSE06_gap_eV": 6.17}}, "run_times": ["a search with the learned potential PET-MAD, 3 runs (20 to 40 atoms): 56 to 199 s each on 16 vCPUs (AMD EPYC, Intel Xeon).", "PBEsol relaxation in VASP, 14 runs (40 atoms): 133 to 1,350 s each on 32 vCPUs (AMD EPYC, Intel Xeon).", "PBEsol forces on displaced atoms in VASP, 7 runs (40 atoms): 1,496 to 2,132 s each on 32 vCPUs (AMD EPYC).", "r²SCAN+rVV10 relaxation in VASP, 2 runs (40 atoms): 705 to 1,253 s each on 32 vCPUs (AMD EPYC).", "PBEsol permittivity and Born charges by perturbation theory in VASP, 2 runs (40 atoms): 1,038 to 2,520 s each on 32 vCPUs (AMD EPYC).", "r²SCAN+rVV10 forces on displaced atoms in VASP, 6 runs (40 atoms): 899 to 1,372 s each on 32 vCPUs (AMD EPYC, Intel Xeon).", "r²SCAN+rVV10 relaxation under constant forces in VASP, 3 runs (40 atoms): 1,040 to 1,910 s each on 32 vCPUs (AMD EPYC).", "PBEsol relaxation under constant forces in VASP (40 atoms): 883 s on 32 vCPUs (AMD EPYC).", "LDA relaxation in VASP (40 atoms): 838 s on 32 vCPUs (AMD EPYC).", "LDA forces on displaced atoms in VASP, 4 runs (40 atoms): 213 to 1,321 s each on 32 vCPUs (AMD EPYC).", "LDA permittivity and Born charges by perturbation theory in VASP (40 atoms): 1,877 s on 32 vCPUs (AMD EPYC).", "LDA relaxation under constant forces in VASP (40 atoms): 772 s on 32 vCPUs (AMD EPYC).", "r²SCAN+rVV10 levels on a fine mesh in VASP (40 atoms): 576 s on 32 vCPUs (Intel Xeon).", "PBEsol levels on a fine mesh in VASP, 2 runs (40 atoms): 689 to 704 s each on 32 vCPUs (AMD EPYC).", "LDA levels on a fine mesh in VASP (40 atoms): 505 s on 32 vCPUs (Intel Xeon).", "HSE06 single point in VASP, 3 runs (20 to 40 atoms): 391 to 996 s each on 32 vCPUs (AMD EPYC, Intel Xeon).", "dielectric-dependent hybrid single point in VASP (40 atoms): 1,678 s on 32 vCPUs (AMD EPYC).", "PBEsol relaxation in VASP, 4 runs (20 atoms): 103 to 194 s each on 16 vCPUs (AMD EPYC, Intel Xeon).", "PBEsol forces on displaced atoms in VASP, 4 runs (20 atoms): 459 to 638 s each on 16 vCPUs (AMD EPYC, Intel Xeon).", "r²SCAN+rVV10 relaxation in VASP, 2 runs (20 atoms): 630 to 703 s each on 16 vCPUs (AMD EPYC).", "PBEsol permittivity and Born charges by perturbation theory in VASP, 2 runs (20 atoms): 519 to 872 s each on 16 vCPUs (AMD EPYC).", "r²SCAN+rVV10 forces on displaced atoms in VASP, 5 runs (20 atoms): 498 to 1,066 s each on 16 vCPUs (AMD EPYC, Intel Xeon).", "LDA relaxation in VASP, 2 runs (20 atoms): 141 to 231 s each on 16 vCPUs (AMD EPYC).", "LDA forces on displaced atoms in VASP, 4 runs (20 atoms): 151 to 623 s each on 16 vCPUs (AMD EPYC).", "PBEsol levels on a fine mesh in VASP, 2 runs (20 atoms): 107 to 204 s each on 16 vCPUs (AMD EPYC, Intel Xeon)."]}